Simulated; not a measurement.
{"formula": "Y6PdS4", "space_group": "Cmcm", "property": "plasma frequency and Fermi velocity", "method": {"name": "r²SCAN", "program": "The DFT code and BoltzTraP2 26.3.1", "known_error": "In our tests on 28 metals, its plasma frequencies missed the measured ones by 13% in the median and were mostly too high, most of all in the magnets Fe and FeSn, at 1.7 and 2.6 times the measured."}, "notes": ["BoltzTraP2 interpolated the bands from 603 irreducible k-points. The sums over the Fermi surface are at 300 K, without spin–orbit coupling. The plasma frequency is Drude's, unscreened. All electrons are taken to have one mean free path λ, which isn't calculated. Correlations that make electrons heavier are left out.", "These are the figures of the magnetic order that is given, and can change much with that order."], "caution": "The crystal's structure or ground state is in some doubt; see the notes after the results.", "structure": {"cell": {"a": 3.861, "b": 12.893, "c": 20.197}, "sites": [["Y", "4a", 0, 0, 0], ["Y", "4c", 0, 0.1727, 0.25], ["Y", "8f", 0, 0.2733, 0.5859], ["Y", "8f", 0, 0.4454, 0.1644], ["Pd", "4c", 0, 0.8357, 0.25], ["S", "8f", 0, 0.0874, 0.1235], ["S", "8f", 0, 0.3608, 0.0391]], "relaxed_in": "r²SCAN", "starting_structure": "a guess, made by putting other elements into another crystal's structure, and relaxing or resizing it with learned potentials"}, "values": {"plasma_frequency_eV": 2.73, "rms_fermi_velocity_1e5_m_per_s": 3.75, "resistivity_times_mean_free_path_1e-16_ohm_m2": 26.6, "lowest_plasma_frequency_eV": 1.76, "highest_plasma_frequency_eV": 3.36, "resistivity_times_mean_free_path_along_best_axis_1e-16_ohm_m2": 18.4, "resistivity_times_mean_free_path_along_worst_axis_1e-16_ohm_m2": 53.6, "spin_polarisation_of_current_percent": 2}, "ground_state": {"method": "r²SCAN", "program": "dft", "energy_above_hull_meV_per_atom": 0, "magnetic_order": "ferromagnetic", "kind_of_order_is_decided_in_this_method": false}, "notes_on_the_results": {"notes": ["The plasma frequency is 3.36 eV along a, 2.83 along b and 1.76 along c, with a root mean square of 2.73.", "The resistivity times λ is 18.4 × 10⁻¹⁶ Ω m² along a, 25.0 along b and 53.6 along c, with a harmonic mean of 26.6.", "The mean plasma frequency is 1.95 eV for the majority spin and 1.91 eV for the minority spin, which add in squares. In these sums the two spins have 0.23 and 0.23 states per eV and atom, with root-mean-square velocities of 3.80 and 3.69 × 10⁵ m/s. With one relaxation time, the current's spin polarisation is 2%, in favour of the majority spin.", "The remaining notes are on the crystal's structure and ground state.", "The magnetic order is undecided, since a rougher run with opposed spins, which are slight within the atomic spheres, ended near or below parallel spins and wasn't followed up. DFT often gives a metal weak moments that the real one lacks, so this one's may not be real."]}, "run_times": {"this_property": ["r²SCAN single point with band energies, 7 runs (22 atoms, 216 k-points, spin-polarised): from 87 s (bands at 44 k-points) to 4.1 min (bands at 603 k-points) on 16 vCPUs (AMD EPYC), summing to 19 min.", "BoltzTraP2, band interpolation and Boltzmann transport, 4 runs (22 atoms, 18 bands): from 5 s (44 irreducible k-points) to 10 s (603 irreducible k-points) on 4 vCPUs (AMD EPYC), summing to 27 s.", "Together these used 5.0 vCPU-hours."]}}